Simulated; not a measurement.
{"material": "Pm-3m LuPd(111) on I4₁22 CdAs₂(100)", "family": "metals on semiconductors and insulators", "design": {"substrate": "CdAs2", "film": "LuPd", "fit": 1}, "method": "One abrupt interface between two stoichiometric slabs in vacuum, at 0 K, with the film strained to the substrate. Indices are on the axes of each space group's standard setting. Each crystal was relaxed beforehand in r²SCAN+rVV10 in VASP. The learned potential PET-MAD ranked its faces and endings, and with D3 chose the arrangement, and but for magnetic metals and some other magnets set the film's thinning and inner displacements and each slab's far face, which DFT holds as they are. r²SCAN+rVV10 in our DFT code (PAW, 480 eV, dipole correction) relaxed up to 6 Å on each side of the interface, and the same atoms of each slab alone, for up to three pairs of endings. The values are those of the pair with the highest work of separation less the cost of its two cuts, which is the potential's less what the bare slabs gain in DFT. Band edges are those of the unstrained bulk crystals in HSE06, plus any spin–orbit shift from r²SCAN in VASP, lined up by the atoms' potentials in each slab's middle, and followed to the interface along any field there.", "check_against_measurements": {"summary": "The barriers were compared with published measurements on 249 pairs, whatever face was measured and with a pair's two barriers related by its measured gap, and were 0.45 eV off for electrons and 0.53 for holes (root mean square), with the largest misses on wide gaps. Their differences between two substrates under one metal beat predicting none, though for electrons only narrowly without the gaps of over 5 eV, but those between two metals on one substrate didn't: they were 0.44 eV off against 0.38, though 70% of those measured at 0.2 eV or more had the right sign. The works were compared with those of 62 pairs, mostly from liquid drops on ceramics or glass and then raised by 28% (the median by which the solid metals' calculated surface energies exceed their liquids' measured surface tensions), and were 0.76 J/m² too high on average, most of all on nitrides, SiC and diamond, and their differences were worse than predicting none (1.04 against 0.54 J/m²). The dipole is unchecked. Where two metals' barriers were calculated to differ by 0.65 eV or more, the measured difference was typically a third of that, so a ranking of metals is the calculation's, and may not hold in real contacts. The 25 electron barriers that were calculated at 0.6 eV or less, with 1.5 eV or more for holes, were 0.5 eV too low on average. About a fifth of the library was added after this comparison: most of its magnets, ordered alloys and semimetals, every crystal of over 24 atoms, and those with Pr, Nd or a noble gas. Eleven electron barriers with those metals, seven of them Cr's, were then 0.77 eV off, or 0.43 without Cr on BN, which was 2.2 eV too low. Three more were stopped unfinished.", "properties": {"electron barrier": {"bar": "missed, with an error in a change of substrate of 0.63 eV, against a bar of 0.40 and 1.31 for predicting no change", "least_change_taken_as_resolved": "0.65 eV"}, "hole barrier": {"bar": "missed, with an error in a change of substrate of 0.80 eV, against a bar of 0.40 and 1.71 for predicting no change", "least_change_taken_as_resolved": "0.8 eV"}}, "failed": {"a barrier's change between two metals on one substrate": "an error of 0.44 eV, against a bar of 0.40 and 0.38 for predicting no change", "work of separation": "an error in a change of 1.04 J/m², against a bar of 0.45 and 0.54 for predicting no change"}}, "known_limit": "Against measurements of liquid metals on crystals with a gap, this method's works of separation did worse than predicting no change. They are those of ideal, clean faces, and can be many times the measured ones, above all on diamond, SiC and nitrides. Where our DFT code holds a lanthanide's 4f shell in the core, it uses pslibrary's PAW files with an added f projector. That projector was set by agreement with VASP, so a repeat in VASP isn't wholly independent. Our DFT code often warns that a k-mesh, which is shifted off Γ, lacks the crystal's symmetry. For 107 bulk crystals with that warning, the HSE06 gaps were within 0.1 eV of VASP's. Its effect on the slabs is untested.", "warnings": ["The 4f electrons of Lu are held in the core, as for a trivalent atom, by pslibrary's PAW files with an added f projector that was set by agreement with VASP.", "Nothing tests how far the two crystals would react in time, or whether this interface could be grown. Other faces, endings or oxygen contents can give very different values."], "caution": "Some of these results are doubtful; see the notes after them.", "substrate": {"formula": "CdAs2", "space_group": "I4_122", "lattice_lengths_A": [7.997, 7.997, 4.701], "face": "(100)", "cells_in_the_ending": 1, "outer_planes_before_relaxing": "Cd, As at 0.5 Å, As₂ at 2.0 Å (the cut goes through a plane of Cd₂, and leaves it partly filled, with Cd)", "on_the_relaxed_bare_face": "each element's outermost atom lies at a depth of 0.0 Å for Cd and 0.1 Å for As", "hse06_gap_eV": 0.91, "r2scan_rvv10_gap_without_spin_orbit_coupling_eV": 0.6, "spin_orbit_coupling_included": true, "bare_ionisation_energy_eV": 4.5, "bare_electron_affinity_eV": 3.59}, "film": {"formula": "LuPd", "space_group": "Pm-3m", "lattice_lengths_A": [3.395, 3.395, 3.395], "face": "(111)", "cells_in_the_ending": 1, "outer_planes_before_relaxing": "Lu, Pd at 1.0 Å, Lu at 2.0 Å, Pd at 2.9 Å", "on_the_relaxed_bare_face": "each element's outermost atom lies at a depth of 0.0 Å for Lu and 1.1 Å for Pd", "note": "The lattice lengths are the unstrained crystal's, and the bare levels the strained film's.", "bare_work_function_eV": 2.72}, "fit": "2 cells of LuPd(111) on 1 of CdAs₂(100), with [10-1] along [001], in 37.6 Å² and 60 atoms; the film is strained by −2.1% and −3.9% in the plane and +3.5% along its normal", "values": {"electron_barrier_eV": 0.27, "hole_barrier_eV": 0.64, "work_of_separation_J_per_m2": 2.13, "shortest_distance_across_A": 2.65, "interface_dipole_eV": -1.14}, "standard_errors": {"work_of_separation_J_per_m2": 0.03, "electron_barrier_eV": 0.14, "hole_barrier_eV": 0.14, "interface_dipole_eV": 0.75, "shortest_distance_across_A": 0.02}, "definitions": {"electron_barrier_eV": "The substrate's conduction edge less the Fermi level.", "hole_barrier_eV": "The Fermi level less the substrate's valence edge.", "work_of_separation_J_per_m2": "The energy to part the interface into two relaxed slabs, with the film still strained.", "shortest_distance_across_A": "The shortest distance between an atom of the substrate and one of the film.", "interface_dipole_eV": "How far joining raises the film's levels against the substrate's, from where a common vacuum level puts them.", "standard_errors": "Rough allowances for tied endings, a field in a slab, charge in r²SCAN's bands or a semimetal's gap on the k-mesh. They aren't statistical, and leave out the method's own error."}, "search": ["the learned potential PET-MAD, with D3's dispersion, relaxed 32 placings of 2 pairs of endings, and has a work of separation of 2.26 J/m² for this one", "CdAs₂ ends, before relaxing and in one cell of its face, in Cd, As at 0.5 Å, As₂ at 2.0 Å (the cut goes through a plane of Cd₂, and leaves it partly filled, with Cd)", "LuPd ends, before relaxing and in one cell of its face, in Lu, Pd at 1.0 Å, Lu at 2.0 Å, Pd at 2.9 Å"], "other_endings": ["in the same DFT with LuPd ending in Pd, Lu at 1.0 Å, Pd at 2.0 Å, Lu at 2.9 Å, which ranks 0.06 J/m² behind: electron barrier 0.00 eV, hole barrier 0.91 eV, dipole +0.35 eV and work of separation 2.06 J/m², with a bare work function of 3.94 eV for LuPd and Pd–As nearest across (its joined cell's furthest atom, of Cd, moved 2.15 Å; less sure, for charge in r²SCAN's own bands, a negative barrier and a rearranged joined cell)", "another pair of endings ties with the first, in this ranking or in the potential's alone, so its values could have come first"], "bonding": "shortest distance across 2.65 Å (Lu–As, the film's atom first); contacts within 1.17 times their covalent radii and 0.7 Å of both atoms' shortest: Lu–As 16.0 per nm² at 2.65–3.02 Å, Pd–As 2.7 per nm² at 2.95 Å, Lu–Cd 10.6 per nm² at 2.98–3.30 Å, Pd–Cd 5.3 per nm² at 3.13–3.31 Å", "structure": {"cell_A": [[4.701, 0.0, 0.0], [0.0, 7.997, 0.0], [0.0, 0.0, 50.4]], "symbols": "Cd As As As As Cd Cd As As As As Cd Cd As As As As Cd Cd As As As As Cd Cd As As As As Cd Cd As As As As Cd Pd Lu Pd Lu Pd Lu Pd Lu Pd Lu Pd Lu Pd Lu Pd Lu Pd Lu Pd Lu Pd Lu Pd Lu", "substrate_atoms": 36, "positions_from_the_learned_potential_A": [[0.08, 0.51, 7.66], [1.99, 2.21, 7.75], [0.59, 3.61, 9.19], [2.85, 0.55, 9.36], [4.16, 2.1, 10.76], [2.3, 4.06, 11.18], [1.09, 0.09, 11.44], [4.11, 5.99, 11.8], [2.94, 7.51, 13.3], [0.59, 4.48, 13.3], [1.76, 6.0, 14.82], [4.7, 0.0, 15.3], [3.53, 4.0, 15.3], [1.76, 2.0, 15.78], [0.59, 3.51, 17.3], [2.94, 0.48, 17.3], [4.11, 2.0, 18.81], [2.35, 4.0, 19.3], [1.18, 0.0, 19.3], [4.11, 6.0, 19.78], [2.94, 7.51, 21.3], [0.59, 4.48, 21.3], [1.76, 6.0, 22.81], [4.7, 0.0, 23.3], [3.53, 4.0, 23.3], [1.76, 2.0, 23.78], [0.59, 3.51, 25.3], [2.94, 0.48, 25.3], [4.12, 2.0, 26.8], [2.4, 4.05, 27.27], [1.17, 7.95, 27.29], [4.13, 6.02, 28.01], [3.02, 7.87, 29.27], [0.7, 4.36, 29.28], [1.53, 7.04, 31.05], [3.92, 2.63, 30.65], [3.96, 2.82, 42.74], [1.61, 1.5, 42.19], [3.96, 0.17, 40.99], [3.96, 2.84, 40.03], [1.61, 1.51, 39.13], [3.96, 0.18, 38.04], [3.94, 2.8, 36.93], [1.6, 1.55, 35.96], [3.95, 0.14, 35.1], [3.95, 2.73, 33.9], [1.59, 1.56, 32.65], [3.93, 7.96, 31.97], [1.61, 6.81, 42.74], [3.96, 5.5, 42.19], [1.61, 4.17, 40.99], [1.61, 6.84, 40.03], [3.96, 5.51, 39.13], [1.61, 4.17, 38.04], [1.61, 6.88, 37.03], [3.97, 5.46, 36.11], [1.63, 4.19, 34.98], [1.62, 6.91, 34.08], [3.98, 5.44, 33.38], [1.57, 4.39, 31.9]], "relaxed_positions_A": [[0.08, 0.51, 7.66], [1.99, 2.21, 7.75], [0.59, 3.61, 9.19], [2.85, 0.55, 9.36], [4.16, 2.1, 10.76], [2.3, 4.06, 11.18], [1.09, 0.09, 11.44], [4.11, 5.99, 11.8], [2.94, 7.51, 13.3], [0.59, 4.48, 13.3], [1.76, 6.0, 14.82], [4.7, 0.0, 15.3], [3.53, 4.0, 15.3], [1.76, 2.0, 15.78], [0.59, 3.51, 17.3], [2.94, 0.48, 17.3], [4.11, 2.0, 18.81], [2.35, 4.0, 19.3], [1.18, 0.0, 19.3], [4.11, 6.0, 19.78], [2.94, 7.51, 21.3], [0.59, 4.48, 21.3], [1.76, 6.0, 22.81], [4.7, 0.0, 23.3], [3.53, 4.0, 23.3], [1.76, 2.0, 23.78], [0.59, 3.51, 25.3], [2.94, 0.48, 25.3], [4.11, 2.0, 26.81], [2.36, 4.0, 27.3], [1.17, 7.95, 27.28], [4.11, 6.01, 28.01], [3.04, 7.89, 29.28], [0.68, 4.39, 29.32], [1.57, 7.05, 31.07], [3.85, 2.62, 30.62], [3.97, 2.81, 42.78], [1.62, 1.5, 42.22], [3.97, 0.17, 41.03], [3.97, 2.83, 40.07], [1.62, 1.51, 39.17], [3.97, 0.17, 38.08], [3.98, 2.79, 36.99], [1.62, 1.56, 36.03], [3.98, 0.15, 35.16], [3.95, 2.73, 33.92], [1.62, 1.6, 32.57], [3.96, 7.98, 31.99], [1.62, 6.81, 42.78], [3.97, 5.5, 42.22], [1.62, 4.16, 41.03], [1.62, 6.83, 40.07], [3.97, 5.51, 39.17], [1.62, 4.17, 38.08], [1.61, 6.87, 37.06], [3.98, 5.45, 36.12], [1.63, 4.18, 34.96], [1.64, 6.95, 34.09], [3.99, 5.48, 33.43], [1.57, 4.39, 31.94]], "largest_force_eV_per_A": 0.018}, "notes_on_the_results": {"warnings": ["CdAs₂'s bare levels, and so the dipole, are those of its partly filled plane, and may be far from a real surface's. So may the line-up, where the crystals hardly bond.", "The joined cell has rearranged, moving an atom of Cd in CdAs₂ by 1.6 Å, and another search could end elsewhere.", "The crystals have begun to react or mix, and the values include that. These atoms have lost at least half of their shortest bonds to their own crystal, and are bonded to the other: 1 As of CdAs₂ (from Cd to Lu)."]}, "run_times": ["structure search with the learned potential PET-MAD and D3 (60 atoms): 109 s on 16 vCPUs (AMD EPYC).", "r²SCAN+rVV10 potentials and edges of a bulk crystal in our DFT code (6 atoms): 7 s on 16 vCPUs (AMD EPYC).", "HSE06 band edges of a bulk crystal in our DFT code (6 atoms): 24 s on 16 vCPUs (AMD EPYC).", "r²SCAN+rVV10 relaxation of a slab in our DFT code, 4 runs (24 to 60 atoms): 63 to 581 s each on 16 vCPUs (AMD EPYC, Intel Xeon).", "r²SCAN+rVV10 single point of a slab in our DFT code, 4 runs (24 to 60 atoms): 32 to 821 s each on 16 vCPUs (AMD EPYC, Intel Xeon).", "r²SCAN+rVV10 relaxation of a slab in our DFT code (36 atoms): 54 s on 16 vCPUs (AMD EPYC).", "r²SCAN+rVV10 single point of a slab in our DFT code (36 atoms): 45 s on 16 vCPUs (AMD EPYC)."]}